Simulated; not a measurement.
{"property": "segregation of a dopant, solute or vacancy to a planar fault", "host": "Pt", "host_structure": "fcc", "fault": "coherent twin boundary on (1 1 1)", "guest": "interstitial H", "series": ["Interstitials at the coherent twin boundary on (1 1 1) in fcc Pt"], "definition": "A segregation energy is that of the cell with the guest at a site, less that with it at the reference, 6.3 Å from the fault's middle. A negative one means that the fault binds the guest.", "method": "r²SCAN, with plane waves and PAW, in a fixed periodic cell of 192 sites, in which the faults lie 18 Å apart and the guest 9.7 Å from its images. The learned potential PET-MAD, which knows no charge, relaxed 10 starts, in the empty spheres near the fault and far from it. r²SCAN relaxed every atom from 6 starts, among them the potential's lowest forms, keeping each start's symmetry. The plane waves faded out smoothly about a cutoff of 570 eV, with Gaussian smearing of 0.2 eV, and energies are taken to zero width. It was relaxed on 4×4×1 k-points, and its energy is on 7×7×2. The DFT code's search for lower electronic states ran on each final structure, on the coarser mesh, and included magnetic ones. PBEsol and RPBE repeated the main sites as single points on r²SCAN's structures, at 480 and 480 eV. The structures were scaled by 0.994 for PBEsol and 1.013 for RPBE, which brings the pure host to that functional's own volume. There is no spin–orbit coupling, and no vibration or temperature. Neighbours are listed out to 3.40 Å, or to 1.22 times the nearest one's distance if that is more.", "known_errors": "These segregation energies haven't been checked against measurements. Wider or longer cells, or denser k-meshes, moved the energies of ten substitutional solutes in nonmagnetic elemental metals by 0.005 eV (5%) on average, and at most by 0.02. Larger cells weren't tried in compounds. A search with three times the starts and no symmetry changed one of 13 cases drawn at random, none of them an interstitial, by over 0.01 eV. That was Ni in TiN, by 0.06, which can leave its site in several directions. A metal's expansion is an estimate, corrected by the finer mesh's stress and a guessed stiffness, and can differ by 0.05 Å from its relaxed structure's.", "segregation_energy_on_the_lowest_site_found_in_the_fault's_own_layers_eV": {"r2SCAN": -0.074, "PBEsol": -0.059, "RPBE": -0.058}, "agreement": "The methods agree on the sign. They span 0.016, or 25% of their mean size.", "sites": [{"height_ang": 0.0, "segregation_energy_eV": {"r2SCAN": -0.074, "PBEsol": -0.059, "RPBE": -0.058}, "r2SCAN": {"neighbours_ang": "3 Pt at 1.736, 5 Pt at 2.815, 1 Pt at 2.818, 3 Pt at 3.206", "bader_charge_e": -0.02, "segregation_on_the_coarser_mesh_eV": -0.072}}, {"height_ang": -0.63, "segregation_energy_eV": {"r2SCAN": -0.036}, "r2SCAN": {"neighbours_ang": "1 Pt at 1.786, 3 Pt at 1.828, 1 Pt at 2.959, 6 Pt at 3.253, 3 Pt at 3.271", "bader_charge_e": -0.04, "segregation_on_the_coarser_mesh_eV": -0.027}}, {"height_ang": -1.67, "segregation_energy_eV": {"r2SCAN": -0.057}, "r2SCAN": {"neighbours_ang": "1 Pt at 1.796, 3 Pt at 1.819, 6 Pt at 3.258, 3 Pt at 3.273, 3 Pt at 3.333", "bader_charge_e": -0.06, "segregation_on_the_coarser_mesh_eV": -0.051}}, {"height_ang": -3.22, "segregation_energy_eV": {"r2SCAN": 0.081}, "r2SCAN": {"neighbours_ang": "2 Pt at 1.760, 1 Pt at 1.773, 1 Pt at 2.421, 2 Pt at 2.427, 1 Pt at 2.775, 2 Pt at 3.271, 1 Pt at 3.290", "bader_charge_e": 0.02, "segregation_on_the_coarser_mesh_eV": 0.086}}, {"height_ang": -6.27, "role": "the reference", "stands_at_eV": 0.0, "r2SCAN": {"neighbours_ang": "4 Pt at 1.805, 3 Pt at 3.263, 6 Pt at 3.271, 3 Pt at 3.292", "bader_charge_e": -0.06}}, {"height_ang": -7.78, "segregation_energy_eV": {"r2SCAN": 0.086}, "r2SCAN": {"neighbours_ang": "3 Pt at 1.766, 2 Pt at 2.419, 1 Pt at 2.426, 1 Pt at 2.782, 2 Pt at 3.266, 1 Pt at 3.284", "bader_charge_e": 0.02, "segregation_on_the_coarser_mesh_eV": 0.091}}], "relaxation_volume_at_the_reference_from_the_cell's_pressure_r2SCAN_ang3": 4.0, "clean_fault_r2SCAN": {"energy_mJ_per_m2": 163, "expansion_along_the_normal_ang": 0.04, "volume_for_each_site_ang3": 15.34}, "perfect_crystal_r2SCAN": {"space_group": "Fm-3m (225)", "unstrained_cell_to_which_the_indices_refer": {"a_ang": 3.942, "b_ang": 3.942, "c_ang": 3.942, "alpha": 90.0, "beta": 90.0, "gamma": 90.0}, "bulk_modulus_at_fixed_shape_and_sites_GPa": 271}, "structures_r2SCAN": {"about": "The atoms are those nearest the guest, in Å from it, with z along the fault's normal.", "cell_ang": [[8.361, -4.827, 0.0], [0.0, 9.655, 0.0], [0.0, 0.0, 36.49]], "at_a_height_of_0.0_ang": ["H 0.000 0.000 0.000", "Pt 1.504 0.868 -0.002", "Pt 0.000 -1.736 -0.002", "Pt -1.504 0.868 -0.002", "Pt -1.391 -0.803 2.310", "Pt 0.001 1.607 2.310", "Pt 1.392 -0.803 2.310", "Pt 0.000 1.606 -2.314", "Pt 1.391 -0.804 -2.314", "Pt -1.392 -0.804 -2.314", "Pt -2.776 -1.603 -0.002", "Pt 2.776 -1.603 -0.002", "Pt 0.000 3.206 -0.002", "Pt 0.001 -3.235 2.319", "Pt -2.801 1.618 2.319", "Pt 2.802 1.618 2.319", "Pt 2.802 1.617 -2.323", "Pt 0.000 -3.236 -2.323", "Pt -2.802 1.617 -2.323", "Pt 1.397 -4.065 -0.002", "Pt -2.822 3.242 -0.002", "Pt 0.001 0.001 4.579", "Pt -0.001 0.000 -4.583", "Pt -2.775 -3.214 2.306", "Pt -4.171 -0.796 2.306", "Pt 4.172 -0.796 2.306", "Pt -1.396 4.011 2.306", "Pt 1.397 4.011 2.306", "Pt 2.776 -3.214 2.306", "Pt 4.171 -0.797 -2.310"], "at_the_reference": ["H 0.000 0.000 0.000", "Pt -0.003 0.002 1.803", "Pt 1.470 0.850 -0.614", "Pt -0.001 -1.698 -0.614", "Pt -1.471 0.849 -0.614", "Pt 2.780 -1.605 -0.582", "Pt -2.781 -1.605 -0.582", "Pt -0.001 3.211 -0.582", "Pt 2.789 0.001 1.704", "Pt 1.394 -2.416 1.704", "Pt 1.393 2.420 1.704", "Pt -1.399 -2.416 1.704", "Pt -2.795 0.001 1.704", "Pt -1.398 2.420 1.704", "Pt -1.390 -0.804 -2.873", "Pt 0.001 1.606 -2.873", "Pt 1.393 -0.804 -2.873", "Pt 1.402 -0.809 4.003", "Pt -1.409 -0.809 4.003", "Pt -0.004 1.625 4.003", "Pt 1.395 -4.048 -0.582", "Pt -2.809 3.234 -0.582", "Pt -2.808 1.621 -2.882", "Pt 2.811 1.621 -2.882", "Pt 0.001 -3.245 -2.882", "Pt 2.778 1.608 3.975", "Pt -0.004 -3.210 3.975", "Pt 4.177 -2.411 1.699", "Pt -2.786 1.608 3.974", "Pt -0.003 4.828 1.699"]}, "run_times": ["r²SCAN relaxation of the perfect crystal, in the DFT code (1 atoms): 16 s on 8 vCPUs (AMD EPYC).", "r²SCAN relaxation of a fault, with single points of it and of the perfect crystal, in the DFT code, in which at least one calculation stopped for want of memory (16 atoms): 1,510 s on 16 vCPUs (Intel Xeon).", "a search of a guest's sites and forms on the learned potential PET-MAD (192 atoms): 58 s on 16 vCPUs (Intel Xeon).", "r²SCAN runs of the wide cell without a guest, in the DFT code (192 atoms): 115 s on 16 vCPUs (AMD EPYC).", "r²SCAN runs of the wide cell without a guest, in the DFT code (192 atoms): 38 s on one H100.", "r²SCAN relaxation and single point of a guest at one site, in the DFT code, 5 runs (193 atoms): 97 to 154 s each on one H100.", "r²SCAN relaxation and single point of a guest at one site, in the DFT code (193 atoms): 4,056 s on 32 vCPUs (AMD EPYC).", "PBEsol search for the perfect crystal's volume, in the DFT code (1 atoms): 5 s on 8 vCPUs (AMD EPYC).", "PBEsol single points on r²SCAN's structures, in the DFT code, 2 runs (193 atoms): 52 s each on one H100.", "RPBE search for the perfect crystal's volume, in the DFT code (1 atoms): 5 s on 8 vCPUs (AMD EPYC).", "RPBE single points on r²SCAN's structures, in the DFT code, 2 runs (193 atoms): 54 to 55 s each on one H100."]}